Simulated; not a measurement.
{"reaction": "RuO4 + Si(OH)2(OSiH3)2 → RuO3(OSi(OH)(OSiH3)2)(OH)", "site": "Si(OH)2(OSiH3)2 stands for a geminal silanol. The surface is silica.", "what": "Addition across Ru=O. It breaks H–O, and makes Ru–O and H–O.", "about": "In area-selective deposition, unwanted growth often starts at a few sites or flaws of the surface that should stay bare. This is one first reaction at such a site, of a precursor, a fragment of one, an inhibitor, a co-reactant or a by-product. The second reactant is a small molecule that stands for one site of a surface, and its other groups only cap the bonds that would go on into the solid. It's free in the gas, so it lacks the solid's stiffness, crowding and neighbouring sites, and a cap that bends round and binds can set a value or a trend. Each molecule is taken as a monomer, though some dimerise, as many of Al's do. The entropies and rates are those of two free molecules, so they don't give a chance of sticking to a surface. The reaction was listed by rule, so the same pair may react faster in another way, and its molecules may never have been made. A complex may be held by a cap, and needn't be the lowest. Formulas show which atoms were joined at the start, and no multiple bonds.", "method": {"program": "PySCF 2.15.1, in Gaussian basis sets with density fitting. Elements beyond Kr have scalar-relativistic core potentials, and lighter ones no relativity.", "search": "The learned potential OrbMol-v2 searched each molecule's shapes, conformers and spins. It sought the path from random guesses with the bonds half made, and by drawing the free molecules together, and followed each saddle down on both sides. Isomers of one complex are taken to interconvert freely.", "structures": "The lowest few forms of each molecule and the lowest path's saddles were relaxed in ωB97X-D3(BJ), in def2-TZVP with def2-SVP on C and H. So were that path's intermediates, and the reactants' complex and the deepest one where the potential binds them by over 34 kJ/mol, in one whole spin. That functional also gave the harmonic vibrations (by finite differences), the dipoles, the Mayer bond orders and the Hirshfeld charges, whose free atoms are spherical, spin-restricted Hartree–Fock ones.", "energies": "Single points on those structures in def2-TZVPD, with no counterpoise correction. ωB97M-V is the main method, and each molecule has the spin that is lowest in it. Open shells are unrestricted, and so is a singlet saddle, pair's complex or molecule with a partly filled d shell, where ωB97X-D3(BJ) finds that lower. Those states were tested for stability only in that functional, from which the others start. The d⁰ molecules of Cr, Ru and Os were tested too, unless a doubt says otherwise, but are taken as open shells only where all four functionals prefer that by 8 kJ/mol or more, since exact exchange favours it. Other singlet molecules are restricted and untested. r²SCAN has no exact exchange, and usually puts barriers too low. Spin–orbit coupling is left out, but for the levels of free O, OH and halogen atoms, which are from separate first-order PBE0 runs in our DFT code.", "thermal_terms": "Ideal gases at 1 bar, of rigid rotors with unscaled harmonic vibrations, each in one conformer. The entropy of modes under about 100 cm⁻¹ is damped by Grimme's formula. All the methods share these terms.", "rates": "Transition-state theory from the free reactants over each saddle, with Eckart's tunnelling. That is in series with their meeting, as hard spheres 5 Å across, and with the products' parting, by detailed balance with such a meeting (or for a single product, with its falling apart at kT/h). They're forward rates, in the limit of high pressure, with any complex in a steady state. An error of 10 kJ/mol changes one eightfold at 300 °C. The shared entropies' error can be tenfold too, and isn't in the spread."}, "known_errors": ["Against measurements on small molecules, ωB97M-V missed three of our five marks. Its reaction enthalpies are off by 7 kJ/mol on average (8%) in 27 cases with no transition metal, which passed, and by 20 (24%) in 14 with one, which missed. Its 16 rates of abstraction are off threefold on average, which passed. Its 12 other rates are off twentyfold, and their changes between like cases by 106%, which missed. The worst are its only two of transition metals: Ti(NMe2)4 with NH3 is ten million times too slow, for no known reason, and Fe(CO)4 with H2, which changes spin, 20,000 times too fast. Its 20 activation energies are off by 7 kJ/mol (42%), which missed. In that order CCSD(T), which lacks that Ti case, is off by 6%, 16%, elevenfold, eightfold and 21%. Four more cases have no calculated rate. Nearly all the rates are of silanes and germanes, and none is of Mo, W, Ru, Rh or Ir, nor of an exchange between centres, a silylation, an addition to an oxo or a transfer of O.", "In 47 random cases with a rate, most of them small, a separate search from other random starts gave one over ten times higher in 1 (2%), by 300,000 times, and over ten times lower in 2.", "DFT refines only the potential's lowest saddle for a stage, unless that fails. ", "No site's model was checked against a measurement on a surface. So a small difference between two sites may be chance."], "molecules": {"RuO4": {"spin": "singlet", "charges_e": ["Ru +1.07"], "dipole_D": 0.0, "symmetry_number": 12}, "Si(OH)2(OSiH3)2": {"spin": "singlet", "reacting_bonds": ["H–O 0.96 Å, order 0.93"], "dipole_D": 1.16, "symmetry_number": 1}, "RuO3(OSi(OH)(OSiH3)2)(OH)": {"spin": "singlet", "reacting_bonds": ["Ru–O 1.97 Å, order 0.73", "H–O 0.98 Å, order 0.93"], "charges_e": ["Ru +1.07"], "dipole_D": 1.02, "symmetry_number": 1}}, "the_parted_bond_in_the_product": "H–O 1.86 Å, order 0.02", "reaction_enthalpy_at_298_K_kJ_mol": {"ωB97M-V": 102.0, "PW6B95-D3(BJ)": 95.8, "PBE0-D3(BJ)": 98.6, "r²SCAN-D4": 84.9, "range": "17.1 kJ/mol, 18% of their mean size", "signs": "agree"}, "of_which_zero_point_kJ_mol": 6.7, "reaction_entropy_at_298_K_J_mol_K": -168.2, "ωB97M-V_reaction_free_energy_at_1_bar_kJ_mol": {"100 °C": 165.6, "200 °C": 183.6, "300 °C": 201.5, "400 °C": 219.5}, "paths": [{"whole_spin": "singlet", "tries": 176, "path": "The lowest found. A lower one may exist.", "stages": [{"saddle_between": "the reactants' complex and the product, by descents on the potential, whose saddle is like this one", "imaginary_mode_cm-1": "935i", "enthalpy_over_the_free_reactants_at_298_K_kJ_mol": {"ωB97M-V": 118.4, "PW6B95-D3(BJ)": 115.9, "PBE0-D3(BJ)": 110.7, "r²SCAN-D4": 96.7, "range": "21.7 kJ/mol, 20% of their mean size", "signs": "agree"}, "of_which_zero_point_kJ_mol": -5.3, "entropy_at_298_K_J_mol_K": -164.1, "parting": ["H–O 1.33 Å, order 0.29"], "forming": ["Ru–O 2.21 Å, order 0.50", "H–O 1.11 Å, order 0.63"], "charge_on_the_first_reactants_atoms_e": 0.17, "structure_Å": "Ru 0.00 0.00 0.00; O -0.37 -0.09 1.61; O -1.11 1.02 -0.65; O 1.52 0.63 -0.07; O -0.19 -1.76 -0.29; O 1.65 1.55 -3.18; H 0.96 2.00 -3.68; Si 1.54 -0.08 -3.08; O 0.33 -0.55 -2.11; H 0.07 -1.62 -1.36; O 1.29 -0.71 -4.56; Si 0.51 -2.04 -5.12; H -0.92 -1.74 -5.35; H 1.14 -2.46 -6.39; H 0.62 -3.15 -4.13; O 2.96 -0.60 -2.49; Si 4.50 -0.79 -3.03; H 4.99 0.45 -3.67; H 4.56 -1.91 -4.01; H 5.35 -1.12 -1.86"}]}], "rates": {"°C": [100, 200, 300, 400], "log10_rate_constant_cm3_per_molecule_and_s": {"ωB97M-V": [-31.5, -28.0, -25.8, -24.2], "PW6B95-D3(BJ)": [-31.1, -27.8, -25.5, -24.0], "PBE0-D3(BJ)": [-30.4, -27.2, -25.1, -23.6], "r²SCAN-D4": [-28.5, -25.7, -23.8, -22.5], "range": [3.0, 2.3, 2.0, 1.7]}, "ωB97M-V_log10_chance_per_collision": [-21.9, -18.5, -16.3, -14.7], "ωB97M-V_limited_at_300_°C_by": "a saddle", "ωB97M-V_tunnelling_factor_at_the_highest_saddle": [1.7, 1.4, 1.3, 1.2]}, "doubts": ["Some of these results are doubtful; see the notes after them."], "notes_on_the_results": {"doubts": ["In ωB97X-D3(BJ) RuO3(OSi(OH)(OSiH3)2)(OH) has a singlet form at least 107 kJ/mol lower, in which a new O–O bond has formed, so it may not last.", "RuO3(OSi(OH)(OSiH3)2)(OH) also has a triplet, whose energy over the closed shell in kJ/mol is -20 in ωB97M-V, -5 in PW6B95-D3(BJ), -3 in PBE0-D3(BJ), +39 in r²SCAN-D4. Exact exchange favours such states, and the functionals don't all clearly prefer it, so every method's values are for the closed shell."]}, "run_times": ["search over shapes, conformers and spins, with the learned potential OrbMol-v2, 3 runs (5 to 20 atoms): 20 to 232 s each on 4 vCPUs (AMD EPYC, Intel Xeon).", "ωB97X-D3(BJ) relaxations and vibrations, and single points in four functionals, in PySCF, 3 runs (5 to 15 atoms): 175 to 1,691 s each on 8 vCPUs (AMD EPYC).", "ωB97X-D3(BJ) relaxations and vibrations, and single points in four functionals, in PySCF, 3 runs (20 atoms): 4,563 to 7,540 s each on 32 vCPUs (AMD EPYC).", "search for a reaction's path, with the learned potential OrbMol-v2, 2 runs (20 atoms): 388 to 527 s each on 16 vCPUs (AMD EPYC).", "ωB97X-D3(BJ) saddle search and vibrations, and single points in four functionals, in PySCF (20 atoms): 2,143 s on 32 vCPUs (AMD EPYC)."]}